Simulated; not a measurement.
{"subject": "Segregation of Cu to the Σ11 (332)[1-10] symmetric tilt boundary of Mo (bcc)", "series": ["Guests at the Σ11 (332)[1-10] symmetric tilt boundary of Mo (bcc), in which the guest changes", "Cu at the grain boundaries of Mo (bcc), in which the boundary changes", "Cu at the Σ11 (332)[1-10] symmetric tilt boundary of bcc metals, in which the host changes"], "method": "Plane-wave PAW r²SCAN, at a cutoff of 450 eV, with no spin–orbit coupling, zero-point energy or entropy. The periodic cell has 152 sites and one guest for every 0.93 nm² of the boundary, 10.3 Å from its images. Its size is fixed, and its second boundary, whose atoms are held, is 13.0 Å away. The learned potential PET-MAD proposed forms at the boundary from 21 starts. r²SCAN relaxed 7 of those forms, mostly the likeliest to be lowest. The perfect crystal, in a cell of 128 sites, was searched likewise. The starts had the guest both on sites and in holes, and an atom that it replaces goes to the perfect crystal. A guest beside a vacancy wasn't tried, and a large one may lie lower there. Relaxations ran to 0.015 eV/Å, looser than the program's default, on 4 k-points with a Gaussian smearing of 0.25 eV. Each energy is a single point on 24 k-points, at a smearing of 0.15 eV, with a search for lower electronic states, extrapolated to no smearing. In those the program solves a few k-points and interpolates to the rest, which isn't its default, and the search's trials take a coarser mesh. The other cells' meshes are about as dense. The other methods are such single points on r²SCAN's lowest structures, scaled to their own volume of Mo: PBEsol (360 eV, lengths × 0.9932) and RPBE (360 eV, lengths × 1.008). Neighbours are an element's atoms up to 1.25 times as far as its nearest. A segregation energy is a form's energy less that of the guest's lowest form in the perfect crystal, so a negative one means that the boundary binds it. Whether the guest would dissolve or precipitate isn't tested.", "known_errors": "In our tests on 14 cases in metals, twice the area moved the lowest segregation energy by 0.04 eV on average (6% of the mean size, and at most 0.20 eV), and the change in the work of separation by 0.05 eV on average (5% of the mean size, and at most 0.39 eV). Harder searches on other potentials found a form over 0.05 eV lower, in the bulk or at the boundary, in none of 40 random cases, and on the faces in 1 of 40.", "lab_check": "This sort missed its lab check, of segregation energies in metals. Differences between guests' enthalpies in one metal were off by 0.43 eV, or 139% of their measured size. The median of three of our higher-energy boundaries stood for a polycrystal. Ours is the lowest site's energy at 0 K, while a measurement is made hot, and averages over many sites.", "clean_boundary": {"method": "r²SCAN", "crystal": "bcc", "sigma": 11, "disorientation_deg": 50.48, "energy_J_m2": 1.934, "excess_volume_A": 0.22, "work_of_separation_J_m2": 4.58, "roomiest_hole_radius_A": 2.0, "roomiest_hole_radius_in_the_bulk_A": 1.76, "repeat_in_coincidence_cells": 1, "found_by": "A search of 5,443 trials on interatomic potentials, ranked by the learned PET-MAD, varied the grains' slide, the boundary's number of atoms and its repeat, at the crystal's composition. r²SCAN relaxed the lowest candidates, and this is the lowest of those that ended soundly, or the simplest that ties with it. Another form lies within 3% of its energy."}, "in_the_perfect_crystal": [{"form": "in place of Mo", "r²SCAN": {"site_without_the_guest": {"neighbours": "14 Mo at a mean 2.91 Å", "Voronoi_volume_A3": 15.6}, "guest_to_neighbours_A": {"Mo": [2.74, 2.75, 2.75, 2.75, 2.75, 2.75, 2.75, 2.75, 3.1, 3.1, 3.1, 3.1, 3.1, 3.1]}, "guest_Voronoi_volume_A3": 15.7, "largest_move_of_the_host_A": 0.05, "guest_Bader_charge_e": -0.36}}], "at_the_boundary": [{"form": "in place of Mo, 0.7 Å from the plane", "such_places_per_nm2": 8.59, "r²SCAN": {"site_without_the_guest": {"neighbours": "12 Mo at a mean 2.84 Å", "Voronoi_volume_A3": 15.6}, "guest_to_neighbours_A": {"Mo": [2.51, 2.54, 2.63, 2.69, 2.69, 2.8, 2.9, 2.9, 2.91, 2.91, 2.98, 3.13]}, "guest_Voronoi_volume_A3": 15.1, "largest_move_of_the_host_A": 0.2, "guest_Bader_charge_e": -0.59, "segregation_energy_eV": -1.1}}, {"form": "in place of Mo, 1.9 Å from the plane", "such_places_per_nm2": 8.59, "r²SCAN": {"site_without_the_guest": {"neighbours": "12 Mo at a mean 2.83 Å", "Voronoi_volume_A3": 15.5}, "guest_to_neighbours_A": {"Mo": [2.5, 2.57, 2.57, 2.72, 2.72, 2.82, 2.88, 2.89, 2.93, 2.95, 2.96]}, "guest_Voronoi_volume_A3": 15.2, "largest_move_of_the_host_A": 0.54, "guest_Bader_charge_e": -0.57, "segregation_energy_eV": -0.79}}, {"form": "in place of Mo, 2.5 Å from the plane", "such_places_per_nm2": 8.59, "r²SCAN": {"site_without_the_guest": {"neighbours": "13 Mo at a mean 2.91 Å", "Voronoi_volume_A3": 16.5}, "guest_to_neighbours_A": {"Mo": [2.74, 2.74, 2.75, 2.76, 2.83, 2.83, 2.84, 2.86, 2.91, 3.07, 3.23, 3.24, 3.25, 3.33]}, "guest_Voronoi_volume_A3": 16.8, "largest_move_of_the_host_A": 0.51, "guest_Bader_charge_e": -0.34, "segregation_energy_eV": -0.34}}, {"form": "in place of Mo, 1.0 Å from the plane (the roomiest site)", "such_places_per_nm2": 8.59, "r²SCAN": {"site_without_the_guest": {"neighbours": "13 Mo at a mean 2.99 Å", "Voronoi_volume_A3": 17.8}, "guest_to_neighbours_A": {"Mo": [2.73, 2.74, 2.74, 2.74, 2.82, 2.82, 2.9, 2.96, 2.99, 3.02, 3.19, 3.3, 3.34, 3.34]}, "guest_Voronoi_volume_A3": 17.1, "largest_move_of_the_host_A": 0.56, "guest_Bader_charge_e": -0.31, "segregation_energy_eV": -0.26}}, {"form": "in place of Mo, 3.8 Å from the plane", "such_places_per_nm2": 8.59, "r²SCAN": {"site_without_the_guest": {"neighbours": "14 Mo at a mean 2.91 Å", "Voronoi_volume_A3": 15.8}, "guest_to_neighbours_A": {"Mo": [2.73, 2.73, 2.74, 2.75, 2.77, 2.77, 2.85, 2.85, 2.85, 3.15, 3.17, 3.17, 3.19, 3.31]}, "guest_Voronoi_volume_A3": 16.3, "largest_move_of_the_host_A": 0.55, "guest_Bader_charge_e": -0.34, "segregation_energy_eV": -0.13}}, {"form": "in place of Mo, 3.1 Å from the plane (the tightest site)", "such_places_per_nm2": 8.59, "r²SCAN": {"site_without_the_guest": {"neighbours": "12 Mo at a mean 2.85 Å", "Voronoi_volume_A3": 15.3}, "guest_off_that_site_A": 0.39, "guest_to_neighbours_A": {"Mo": [2.53, 2.54, 2.56, 2.7, 2.71, 2.72, 2.83, 2.83, 2.86, 2.86, 3.13]}, "guest_Voronoi_volume_A3": 14.8, "largest_move_of_the_host_A": 0.6, "guest_Bader_charge_e": -0.52, "segregation_energy_eV": -0.13}}], "lowest_form": {"segregation_energy_eV": {"r²SCAN": -1.1, "PBEsol": -0.96, "RPBE": -0.89}, "agreement": "The methods agree on the sign. In r²SCAN, PBEsol and RPBE the boundary binds the guest. They span 0.21 eV, or 19% of the largest."}, "cohesion": {"method": "The cell is parted at the weakest cut that was found for the clean boundary (others may be as weak) by 13 Å of vacuum, with a dipole correction, and relaxed. The change in the work of separation is the guest's energy on the faces less that in its lowest form at the boundary (Rice and Wang's measure), so a positive one strengthens it and a negative one embrittles it. This is ideal brittle parting, with no plasticity, and it matters only as far as the guest gathers there. r²SCAN relaxed 3 of the potential's forms on the faces. Some places that would also draw an added Mo atom out of the perfect crystal aren't counted for an added guest.", "lab_check": "This sort passed its lab check, of the sign of a guest's effect on cohesion in metals. Most of those measurements are loose, and the size of the change is unchecked.", "with_the_guest_in_its_lowest_form_on_or_just_under_either_face": {"form": "in place of Mo, in the outermost plane of a face", "r²SCAN": {"site_without_the_guest": {"neighbours": "7 Mo at a mean 2.78 Å"}, "guest_to_neighbours_A": {"Mo": [2.46, 2.71, 2.71, 2.73, 2.92, 2.92, 2.95]}, "largest_move_of_the_host_A": 0.08, "guest_Bader_charge_e": -0.4, "change_in_work_function_eV": 0.09, "segregation_energy_eV": -1.39}, "change_in_work_of_separation_eV_per_guest": {"r²SCAN": -0.29, "PBEsol": -0.43, "RPBE": -0.48}, "at_this_coverage": {"r²SCAN": {"J_m2": -0.05, "percent_of_the_clean_work": -1.1}}, "agreement": "The methods agree on the sign. In r²SCAN, PBEsol and RPBE it lowers the work of separation of the boundary. They span 0.19 eV, or 40% of the largest."}, "with_the_guest_left_where_that_cut_finds_it": "the same form"}, "structure": {"about": "The lowest form at the boundary, relaxed in r²SCAN, in Å, from the guest outwards. The boundary is normal to z.", "cell": [[8.912, 5.225, 0.0], [-8.912, 5.225, 0.0], [0.0, 0.0, 25.967]], "atoms": "Cu 0.00 0.00 0.00; Mo -0.01 0.36 2.48; Mo 0.00 0.55 -2.48; Mo 0.00 -2.33 -1.22; Mo -2.29 1.41 -0.12; Mo 2.29 1.41 -0.13; Mo -0.01 -2.48 1.28; Mo -2.18 -0.85 -1.71; Mo 2.18 -0.85 -1.72; Mo 2.18 -1.05 1.61; Mo -2.19 -1.05 1.60; Mo -0.01 2.70 1.28; Mo 0.00 2.88 -1.22; Mo 2.21 1.79 3.10; Mo -2.23 1.78 3.10; Mo 0.00 -1.81 -3.82; Mo -0.01 -1.98 3.80; Mo -2.23 1.97 -3.10; Mo 2.22 1.97 -3.10; Mo 2.21 -3.74 -0.26; Mo -2.22 -3.74 -0.27; Mo 4.47 0.06 0.00; Mo -4.48 0.06 0.00; Mo -0.01 3.23 3.79; Mo 2.22 -0.58 4.43; Mo -2.23 -0.58 4.43; Mo 2.22 -0.39 -4.46; Mo -2.23 -0.39 -4.46; Mo 2.22 -3.25 -3.12; Mo -2.23 -3.25 -3.12; Mo 4.44 0.38 2.50; Mo 0.00 3.40 -3.82; Mo -4.45 0.38 2.50; Mo 2.22 -3.42 3.10; Mo 4.45 0.56 -2.48; Mo -2.23 -3.42 3.10; Mo -4.46 0.56 -2.48; Mo 0.00 -5.15 0.01; Mo 4.44 -2.32 -1.23; Mo -4.44 -2.33 -1.23; Mo -0.01 0.86 5.14; Mo 0.00 1.04 -5.15; Mo 4.45 -2.48 1.29; Mo -4.46 -2.48 1.29; Mo 0.00 -4.68 -2.49; Mo 0.00 -4.86 2.51; Mo 4.44 -1.82 -3.82; Mo -4.45 -1.82 -3.82; Mo 4.44 -1.98 3.80; Mo -4.45 -1.98 3.79; Mo 2.22 2.27 5.79; Mo -2.24 2.27 5.80; Mo -0.01 -1.33 -6.49; Mo 0.00 -4.19 -5.15; Mo -0.01 -1.53 6.47; Mo 2.22 2.47 -5.82; Mo -2.23 2.47 -5.82; Mo -0.01 -4.38 5.14; Mo 2.22 -2.76 -5.82; Mo -2.23 -2.76 -5.82; Mo 4.45 0.85 5.14; Mo -4.46 0.85 5.14; Mo 2.22 -2.95 5.79; Mo -2.24 -2.95 5.79; Mo 4.45 1.04 -5.15; Mo -4.46 1.04 -5.15; Mo 6.68 -0.90 -1.78; Mo 6.69 -1.07 1.68; Mo -6.69 -0.90 -1.78; Mo -6.70 -1.07 1.67; Mo -0.01 3.70 6.47; Mo 2.22 -0.11 7.14; Mo -2.23 -0.11 7.14; Mo 2.22 0.10 -7.17; Mo -2.23 0.10 -7.17; Mo -0.01 3.89 -6.49; Mo -0.01 1.32 7.82; Mo -0.01 1.53 -7.83; Mo 4.45 -1.33 -6.49; Mo -4.46 -1.33 -6.49; Mo 4.45 -1.53 6.47; Mo -4.46 -1.53 6.47; Mo 6.68 -0.58 4.43; Mo 6.68 -0.40 -4.46; Mo -6.69 -0.58 4.44; Mo -6.69 -0.40 -4.47; Mo -0.01 -3.70 -7.82; Mo -0.01 -3.91 7.82; Mo 4.45 1.32 7.82; Mo -4.46 1.32 7.82; Mo 2.22 -2.26 -8.53; Mo -2.23 -2.26 -8.53; Mo 2.22 -2.48 8.50; Mo -2.23 -2.48 8.50; Mo 4.45 1.53 -7.82; Mo -4.46 1.53 -7.82; Mo 2.22 2.74 8.50; Mo -2.24 2.74 8.50; Mo -0.01 -0.85 -9.17; Mo -0.01 -1.06 9.15; Mo 2.22 2.96 -8.53; Mo -2.24 2.96 -8.53; Mo 6.68 -0.10 7.14; Mo -6.69 -0.10 7.14; Mo 6.68 0.10 -7.17; Mo -6.69 0.10 -7.17; Mo -0.01 4.16 9.15; Mo 2.22 0.37 9.85; Mo -2.23 0.37 9.85; Mo 2.22 0.59 -9.87; Mo -2.24 0.59 -9.87; Mo -0.01 4.37 -9.17; Mo 4.45 -1.06 9.15; Mo 4.45 -0.85 -9.17; Mo -4.46 -0.85 -9.17; Mo -4.46 -1.06 9.15; Mo -0.01 1.77 10.49; Mo -0.01 2.03 -10.45; Mo -0.01 -3.20 -10.45; Mo -0.01 -3.45 10.49; Mo 4.45 1.77 10.49; Mo 4.45 2.03 -10.45; Mo -4.46 1.77 10.49; Mo -4.46 2.03 -10.45; Mo 2.22 -2.01 11.19; Mo -2.24 -2.01 11.19; Mo -0.01 -0.34 -11.67; Mo 2.22 -1.75 -11.36; Mo -2.23 -1.75 -11.36; Mo -0.01 -0.59 11.78; Mo 2.22 3.22 11.19; Mo -2.24 3.22 11.19; Mo 6.68 0.37 9.85; Mo -6.69 0.37 9.85; Mo 6.68 0.59 -9.86; Mo -6.69 0.59 -9.86; Mo 2.22 3.48 -11.36; Mo -2.23 3.48 -11.36; Mo 4.45 -0.34 -11.67; Mo -4.46 -0.34 -11.67; Mo 4.45 -0.59 11.78; Mo -4.46 -0.59 11.78; Mo -0.01 4.89 -11.67; Mo -0.01 4.64 11.78; Mo 2.22 0.87 12.69; Mo -2.23 0.87 12.69; Mo -0.01 2.28 -12.97; Mo -0.01 -2.95 -12.97; Mo 4.45 2.28 -12.97; Mo -4.46 2.28 -12.97; Mo 6.68 0.87 12.69; Mo -6.69 0.87 12.69"}, "run_times": ["relaxations with the learned potential PET-MAD, which propose the guest's sites, 3 runs (128 to 152 atoms): 79 to 120 s each on 16 vCPUs (AMD EPYC, Intel Xeon).", "r²SCAN relaxation, 19 runs (128 to 153 atoms): 177 to 1,555 s each on 8 vCPUs (AMD EPYC, Intel Xeon).", "r²SCAN single point, with a search for lower electronic states, in the DFT code, 8 runs (128 to 152 atoms): 340 to 2,557 s each on 16 vCPUs (AMD EPYC, Intel Xeon).", "r²SCAN single point, with a search for lower electronic states, in the DFT code, 2 runs (128 to 152 atoms): 45 to 71 s each on one H100.", "PBEsol stresses of the perfect crystal, for its lattice, in the DFT code (1 atoms): 5 s on 16 vCPUs (AMD EPYC).", "PBEsol single point, with a search for lower electronic states, in the DFT code, 2 runs (128 atoms): 23 to 25 s each on one H200.", "RPBE stresses of the perfect crystal, for its lattice, in the DFT code (1 atoms): 4 s on 16 vCPUs (AMD EPYC).", "RPBE single point, with a search for lower electronic states, in the DFT code, 5 runs (128 to 152 atoms): 21 to 33 s each on one H100.", "RPBE single point, with a search for lower electronic states, in the DFT code (128 atoms): 15 s on one H200.", "PBEsol single point, with a search for lower electronic states, in the DFT code, 4 runs (152 atoms): 23 to 36 s each on one H100.", "r²SCAN relaxation (152 atoms): 21 s on one H200.", "r²SCAN relaxation, 4 runs (152 to 153 atoms): 16 to 21 s each on one H100.", "r²SCAN single point, with a search for lower electronic states, in the DFT code (152 atoms): 59 s on one H200."]}